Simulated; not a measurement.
{"subject": "Segregation of S to the Σ5 (310)[001] symmetric tilt boundary of Rh (fcc)", "series": ["Guests at the Σ5 (310)[001] symmetric tilt boundary of Rh (fcc), in which the guest changes", "S at the grain boundaries of Rh (fcc), in which the boundary changes", "S at the Σ5 (310)[001] symmetric tilt boundary of fcc metals, in which the host changes"], "method": "Plane-wave PAW r²SCAN, at a cutoff of 450 eV, with no spin–orbit coupling, zero-point energy or entropy. The periodic cell has 152 sites and one guest for every 0.91 nm² of the boundary, 9.7 Å from its images. Its size is fixed, and its second boundary, whose atoms are held, is 11.8 Å away. The learned potential PET-MAD proposed forms at the boundary from 53 starts. r²SCAN relaxed 6 of those forms, mostly the likeliest to be lowest. The perfect crystal, in a cell of 108 sites, was searched likewise. The starts had the guest both on sites and in holes, and an atom that it replaces goes to the perfect crystal. A guest beside a vacancy wasn't tried, and a large one may lie lower there. Relaxations ran to 0.015 eV/Å, looser than the program's default, on 4 k-points with a Gaussian smearing of 0.25 eV. Each energy is a single point on 28 k-points, at a smearing of 0.15 eV, with a search for lower electronic states, extrapolated to no smearing. In those the program solves a few k-points and interpolates to the rest, which isn't its default, and the search's trials take a coarser mesh. The other cells' meshes are about as dense. The other methods are such single points on r²SCAN's lowest structures, scaled to their own volume of Rh: PBEsol (360 eV, lengths × 0.9943) and RPBE (360 eV, lengths × 1.0142). Neighbours are an element's atoms up to 1.25 times as far as its nearest. A segregation energy is a form's energy less that of the guest's lowest form in the perfect crystal, so a negative one means that the boundary binds it. Whether the guest would dissolve or precipitate isn't tested.", "known_errors": "In our tests on 14 cases in metals, twice the area moved the lowest segregation energy by 0.04 eV on average (6% of the mean size, and at most 0.20 eV), and the change in the work of separation by 0.05 eV on average (5% of the mean size, and at most 0.39 eV). Harder searches on other potentials found a form over 0.05 eV lower, in the bulk or at the boundary, in none of 40 random cases, and on the faces in 1 of 40.", "lab_check": "This sort missed its lab check, of segregation energies in metals. Differences between guests' enthalpies in one metal were off by 0.43 eV, or 139% of their measured size. The median of three of our higher-energy boundaries stood for a polycrystal. Ours is the lowest site's energy at 0 K, while a measurement is made hot, and averages over many sites.", "clean_boundary": {"method": "r²SCAN", "crystal": "fcc", "sigma": 5, "disorientation_deg": 36.87, "energy_J_m2": 1.458, "excess_volume_A": 0.35, "work_of_separation_J_m2": 4.14, "roomiest_hole_radius_A": 2.08, "roomiest_hole_radius_in_the_bulk_A": 1.9, "repeat_in_coincidence_cells": 1, "found_by": "A search of 3,467 trials on interatomic potentials, ranked by the learned PET-MAD, varied the grains' slide, the boundary's number of atoms and its repeat, at the crystal's composition. r²SCAN relaxed the lowest candidates, and this is the lowest of those that ended soundly, or the simplest that ties with it."}, "in_the_perfect_crystal": [{"form": "in place of Rh", "r²SCAN": {"site_without_the_guest": {"neighbours": "12 Rh at a mean 2.69 Å", "Voronoi_volume_A3": 13.7}, "guest_off_that_site_A": 0.58, "guest_to_neighbours_A": {"Rh": [2.33, 2.33, 2.34, 2.34, 2.76, 2.76, 2.77, 2.77]}, "guest_Voronoi_volume_A3": 13.6, "largest_move_of_the_host_A": 0.03, "guest_Bader_charge_e": -0.33}}, {"form": "interstitial", "r²SCAN": {"nearest_site_of_the_clean_cell_A": 1.9, "guest_to_neighbours_A": {"Rh": [2.13, 2.13, 2.13, 2.13, 2.13, 2.13]}, "guest_Voronoi_volume_A3": 9.7, "largest_move_of_the_host_A": 0.23, "guest_Bader_charge_e": -0.2, "above_the_lowest_eV": 0.86}}], "at_the_boundary": [{"form": "interstitial, 0.7 Å from the plane", "such_places_per_nm2": 8.76, "r²SCAN": {"nearest_site_of_the_clean_cell_A": 1.64, "guest_to_neighbours_A": {"Rh": [2.25, 2.25, 2.26, 2.26, 2.44, 2.45, 2.6]}, "guest_Voronoi_volume_A3": 11.9, "largest_move_of_the_host_A": 1.05, "guest_Bader_charge_e": -0.35, "segregation_energy_eV": -1.84}}, {"form": "in place of Rh, 0.6 Å from the plane", "such_places_per_nm2": 8.76, "r²SCAN": {"site_without_the_guest": {"neighbours": "9 Rh at a mean 2.63 Å", "Voronoi_volume_A3": 14.4}, "guest_to_neighbours_A": {"Rh": [2.29, 2.36, 2.37, 2.37, 2.42, 2.78, 2.78]}, "guest_Voronoi_volume_A3": 13.4, "largest_move_of_the_host_A": 0.44, "guest_Bader_charge_e": -0.41, "segregation_energy_eV": -1.43}}, {"form": "interstitial, 0.4 Å from the plane", "such_places_per_nm2": 8.76, "r²SCAN": {"nearest_site_of_the_clean_cell_A": 1.67, "guest_to_neighbours_A": {"Rh": [2.14, 2.18, 2.18, 2.19, 2.21]}, "guest_Voronoi_volume_A3": 12.1, "largest_move_of_the_host_A": 0.51, "guest_Bader_charge_e": -0.25, "segregation_energy_eV": -1.42}}, {"form": "interstitial, 1.9 Å from the plane", "such_places_per_nm2": 8.76, "r²SCAN": {"nearest_site_of_the_clean_cell_A": 0.99, "guest_to_neighbours_A": {"Rh": [2.14, 2.21, 2.23, 2.23, 2.29]}, "guest_Voronoi_volume_A3": 12.2, "largest_move_of_the_host_A": 1.31, "guest_Bader_charge_e": -0.3, "segregation_energy_eV": -1.3}}, {"form": "near a site of Rh, whose atom it has pushed into a hole, 1.5 Å from the plane", "such_places_per_nm2": 8.76, "r²SCAN": {"site_without_the_guest": {"neighbours": "10 Rh at a mean 2.64 Å", "Voronoi_volume_A3": 14.3}, "guest_off_that_site_A": 1.2, "guest_to_neighbours_A": {"Rh": [2.23, 2.24, 2.26, 2.3, 2.33]}, "guest_Voronoi_volume_A3": 13.8, "largest_move_of_the_host_but_for_the_pushed_atom_A": 1.13, "guest_Bader_charge_e": -0.31, "segregation_energy_eV": -1.15}}, {"form": "interstitial, 0.8 Å from the plane", "such_places_per_nm2": 8.76, "r²SCAN": {"nearest_site_of_the_clean_cell_A": 1.76, "guest_to_neighbours_A": {"Rh": [2.14, 2.16, 2.18, 2.18, 2.23, 2.24]}, "guest_Voronoi_volume_A3": 10.4, "largest_move_of_the_host_A": 0.39, "guest_Bader_charge_e": -0.3, "segregation_energy_eV": -1.0}}], "lowest_form": {"segregation_energy_eV": {"r²SCAN": -1.84, "PBEsol": -1.9, "RPBE": -1.65}, "agreement": "The methods agree on the sign. In r²SCAN, PBEsol and RPBE the boundary binds the guest. They span 0.25 eV, or 13% of the largest."}, "cohesion": {"method": "The cell is parted at the weakest cut that was found for the clean boundary (others may be as weak) by 13 Å of vacuum, with a dipole correction, and relaxed. The change in the work of separation is the guest's energy on the faces less that in its lowest form at the boundary (Rice and Wang's measure), so a positive one strengthens it and a negative one embrittles it. This is ideal brittle parting, with no plasticity, and it matters only as far as the guest gathers there. r²SCAN relaxed 3 of the potential's forms on the faces.", "lab_check": "This sort passed its lab check, of the sign of a guest's effect on cohesion in metals. Most of those measurements are loose, and the size of the change is unchecked.", "with_the_guest_in_its_lowest_form_on_or_just_under_either_face": {"form": "added, 0.8 Å beyond the outermost plane of a face", "r²SCAN": {"guest_to_neighbours_A": {"Rh": [2.33, 2.33, 2.34, 2.34]}, "largest_move_of_the_host_A": 0.09, "guest_Bader_charge_e": -0.4, "change_in_work_function_eV": 0.08, "segregation_energy_eV": -4.03}, "change_in_work_of_separation_eV_per_guest": {"r²SCAN": -2.19, "PBEsol": -2.1, "RPBE": -2.08}, "at_this_coverage": {"r²SCAN": {"J_m2": -0.38, "percent_of_the_clean_work": -9.3}}, "agreement": "The methods agree on the sign. In r²SCAN, PBEsol and RPBE it lowers the work of separation of the boundary. They span 0.11 eV, or 5% of the largest."}, "with_the_guest_left_where_that_cut_finds_it": {"form": "added, 1.3 Å beyond the outermost plane of a face", "r²SCAN": {"guest_to_neighbours_A": {"Rh": [2.26, 2.26, 2.26]}, "largest_move_of_the_host_A": 0.11, "guest_Bader_charge_e": -0.37, "change_in_work_function_eV": 0.24, "segregation_energy_eV": -3.8}, "change_in_work_of_separation_eV_per_guest": {"r²SCAN": -1.96, "PBEsol": -1.83, "RPBE": -1.9}, "at_this_coverage": {"r²SCAN": {"J_m2": -0.34, "percent_of_the_clean_work": -8.3}}, "agreement": "The methods agree on the sign. In r²SCAN, PBEsol and RPBE it lowers the work of this parting, which isn't the easiest. They span 0.13 eV, or 7% of the largest."}}, "structure": {"about": "The lowest form at the boundary, relaxed in r²SCAN, in Å, from the guest outwards. The boundary is normal to z.", "cell": [[7.601, 6.009, 0.0], [-7.601, 6.009, 0.0], [0.0, 0.0, 23.541]], "atoms": "S 0.00 0.00 0.00; Rh 0.00 1.47 1.70; Rh 0.00 -2.18 0.57; Rh 1.94 0.18 -1.15; Rh -1.94 0.18 -1.15; Rh 2.01 -0.49 1.30; Rh -2.02 -0.49 1.30; Rh 0.00 2.02 -1.65; Rh 0.00 -0.44 -2.88; Rh 1.95 2.52 0.09; Rh -1.95 2.52 0.09; Rh 0.00 -1.00 3.03; Rh 1.87 -2.26 -2.18; Rh -1.88 -2.26 -2.18; Rh 1.91 0.78 3.60; Rh -3.79 -1.64 -0.37; Rh -1.91 0.78 3.60; Rh 3.79 -1.64 -0.37; Rh 2.03 -3.66 0.09; Rh -2.04 -3.66 0.09; Rh 1.90 -2.83 2.44; Rh -1.91 -2.83 2.44; Rh 1.90 1.37 -3.49; Rh -1.90 1.37 -3.49; Rh 0.00 -4.06 -1.57; Rh 3.80 1.40 1.75; Rh 0.00 4.40 -0.33; Rh -3.81 1.40 1.75; Rh 1.91 3.18 2.47; Rh -1.92 3.18 2.47; Rh 3.80 1.97 -1.67; Rh -3.80 1.97 -1.67; Rh 1.90 3.75 -2.22; Rh -1.90 3.75 -2.22; Rh 3.80 -0.45 -2.85; Rh -3.80 -0.45 -2.85; Rh 0.00 -2.84 -4.01; Rh 0.00 2.58 4.19; Rh 0.00 -4.67 1.67; Rh 3.82 -1.02 3.00; Rh -3.82 -1.02 3.01; Rh 1.90 -1.05 -4.61; Rh -1.90 -1.05 -4.61; Rh 0.00 3.17 -4.05; Rh 0.00 0.77 -5.25; Rh 0.00 -3.42 4.17; Rh 0.00 0.18 5.40; Rh -1.90 -1.61 4.81; Rh 1.90 -1.61 4.81; Rh 0.00 4.97 2.95; Rh 5.68 0.12 -1.13; Rh -5.69 0.12 -1.13; Rh 5.68 -0.52 1.25; Rh -5.68 -0.53 1.25; Rh 3.81 2.59 4.19; Rh -3.81 2.59 4.18; Rh 3.79 -2.84 -4.04; Rh -3.79 -2.84 -4.04; Rh 0.00 5.56 -2.83; Rh -3.81 0.76 -5.23; Rh 3.81 0.76 -5.23; Rh 1.89 1.97 5.97; Rh -1.89 1.97 5.97; Rh -3.81 0.18 5.39; Rh 3.81 0.18 5.39; Rh 0.00 -1.65 -6.42; Rh -1.91 2.58 -5.86; Rh 1.91 2.58 -5.86; Rh 5.72 0.77 3.54; Rh -5.72 0.77 3.54; Rh -1.89 4.39 4.81; Rh 1.89 4.39 4.81; Rh 5.72 1.37 -3.45; Rh -5.72 1.37 -3.45; Rh 0.00 -2.23 6.58; Rh -1.90 -3.44 -5.85; Rh 1.90 -3.44 -5.85; Rh -1.90 0.15 -7.00; Rh 1.91 0.15 -7.00; Rh 0.00 -5.25 -5.23; Rh 5.71 -1.05 -4.63; Rh -5.71 -1.05 -4.63; Rh 1.89 -4.04 5.95; Rh -1.90 -4.04 5.95; Rh -1.90 -0.42 7.20; Rh 1.90 -0.42 7.20; Rh 0.00 3.79 6.60; Rh -3.80 -1.64 -6.43; Rh 3.80 -1.64 -6.43; Rh 0.00 4.37 -6.44; Rh 0.00 1.96 -7.62; Rh 0.00 1.38 7.79; Rh -3.80 -2.23 6.57; Rh 3.80 -2.23 6.57; Rh 0.00 -5.83 5.38; Rh 0.00 -4.05 -7.62; Rh -3.80 1.96 -7.63; Rh 3.81 1.96 -7.63; Rh -1.90 -2.24 -8.25; Rh 1.90 -2.24 -8.25; Rh 3.80 1.37 7.77; Rh -3.80 1.37 7.77; Rh 0.00 -0.44 -8.83; Rh 1.90 -2.85 8.34; Rh -1.90 -2.85 8.34; Rh 0.00 -1.04 8.97; Rh -5.70 0.15 -7.00; Rh 5.70 0.15 -7.00; Rh 0.00 -4.64 7.77; Rh 1.90 3.17 8.35; Rh -1.91 3.16 8.35; Rh -5.70 -0.42 7.20; Rh 5.70 -0.42 7.20; Rh -1.90 3.77 -8.26; Rh 1.90 3.78 -8.26; Rh -1.90 1.37 -9.33; Rh 1.90 1.37 -9.33; Rh -3.80 -0.44 -8.84; Rh 3.80 -0.44 -8.84; Rh -3.80 -1.04 8.97; Rh 3.80 -1.04 8.97; Rh -1.90 0.77 9.60; Rh 1.90 0.77 9.60; Rh 0.00 4.97 8.98; Rh 0.00 5.57 -8.84; Rh 0.00 -2.85 -10.11; Rh 0.00 2.57 10.19; Rh 0.00 3.16 -10.11; Rh -1.90 -0.94 -10.51; Rh 1.90 -0.94 -10.51; Rh 0.00 -3.44 10.18; Rh -1.90 -1.63 10.68; Rh 1.90 -1.63 10.68; Rh -5.70 1.37 -9.33; Rh 5.70 1.37 -9.33; Rh -3.80 -2.85 -10.11; Rh 3.80 -2.85 -10.11; Rh -3.80 2.57 10.19; Rh 3.80 2.57 10.19; Rh -5.70 0.77 9.60; Rh 5.70 0.77 9.60; Rh 0.00 0.15 11.45; Rh -1.90 4.37 10.68; Rh 1.90 4.37 10.68; Rh -5.70 -0.94 -10.51; Rh 5.70 -0.94 -10.51; Rh -1.90 2.06 -11.68; Rh 1.90 2.06 -11.68; Rh -3.80 0.16 11.45; Rh 3.80 0.16 11.45; Rh -1.90 -3.95 -11.68; Rh 1.90 -3.95 -11.68; Rh 0.00 -5.85 11.45"}, "run_times": ["relaxations with the learned potential PET-MAD, which propose the guest's sites, 3 runs (108 to 152 atoms): 82 to 429 s each on 16 vCPUs (AMD EPYC).", "r²SCAN relaxation, 15 runs (108 to 153 atoms): 100 to 1,502 s each on 8 vCPUs (AMD EPYC, Intel Xeon).", "r²SCAN single point, with a search for lower electronic states, in the DFT code, 11 runs (108 to 153 atoms): 33 to 221 s each on one H200.", "r²SCAN single point, with a search for lower electronic states, in the DFT code (108 atoms): 38 s on one H100.", "PBEsol stresses of the perfect crystal, for its lattice, in the DFT code (1 atoms): 6 s on 16 vCPUs (AMD EPYC).", "PBEsol single point, with a search for lower electronic states, in the DFT code, 2 runs (108 atoms): 144 to 395 s each on 8 vCPUs (AMD EPYC).", "RPBE stresses of the perfect crystal, for its lattice, in the DFT code (1 atoms): 5 s on 16 vCPUs (AMD EPYC).", "RPBE single point, with a search for lower electronic states, in the DFT code, 2 runs (108 atoms): 247 to 441 s each on 8 vCPUs (AMD EPYC).", "PBEsol single point, with a search for lower electronic states, in the DFT code, 4 runs (152 to 153 atoms): 28 to 39 s each on one H200.", "PBEsol single point, with a search for lower electronic states, in the DFT code (152 atoms): 404 s on 16 vCPUs (AMD EPYC).", "RPBE single point, with a search for lower electronic states, in the DFT code, 4 runs (152 to 153 atoms): 30 to 41 s each on one H200.", "RPBE single point, with a search for lower electronic states, in the DFT code (152 atoms): 365 s on 16 vCPUs (AMD EPYC).", "r²SCAN relaxation (152 atoms): 291 s on 16 vCPUs (AMD EPYC).", "r²SCAN relaxation, 4 runs (152 to 153 atoms): 18 to 24 s each on one H200.", "r²SCAN single point, with a search for lower electronic states, in the DFT code (152 atoms): 3,318 s on 16 vCPUs (AMD EPYC)."]}